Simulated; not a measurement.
{"formula": "K8SrPo6", "space_group": "I-42m", "property": "Bader charges", "method": {"name": "r²SCAN+rVV10, with Bader's analysis of the density", "program": "our DFT code", "known_error": "In our tests on over 100 crystals, our DFT code's and VASP's mean charges of an element differed by 0.01 e in the median, and by about 0.3 e at most, in perchlorates, where our DFT code's match a calculation with all the electrons."}, "notes": ["Sites are numbered by element in the order of the structure's list, and are given only where an element's atoms differ by 0.05 e or more.", "A Bader charge is not an oxidation state: in a salt it's usually smaller, and in an alloy it also counts how the atoms share the space.", "Our own script averages the atoms' charges, and gives any maximum of the density on a bond between two like atoms of a non-metal or metalloid to those atoms.", "Electrons between the atoms, as in an electride, count as an atom's unless the density has a maximum there.", "The values leave out spin–orbit coupling.", "The remaining notes are on the crystal's structure and ground state.", "Nearly all the compounds of Po from which the hull is built are copies of like elements' compounds, so a missing competing phase is likelier than usual."], "values": {"mean_charges_e": {"K": 0.77, "Sr": 1.42, "Po": -1.26}, "charges_of_unlike_sites_e": {"Po1": -0.84, "Po2": -1.47}, "mean_basin_volumes_Å3": {"K": 23.7, "Sr": 25.4, "Po": 64.6}}, "structure": {"cell": {"a": 13.761, "c": 6.366}, "sites": [["K", "16j", 0.088, 0.277, 0.2611], ["Sr", "2a", 0, 0, 0], ["Po", "4c", 0, 0.5, 0], ["Po", "8i", 0.1523, 0.1523, 0.7644]], "relaxed_in": "r²SCAN+rVV10", "starting_structure": "a guess, made by putting other elements into another crystal's structure, with its cell estimated from like compounds, by learned potentials and a fit to DFT's volumes"}, "ground_state": {"method": "r²SCAN+rVV10", "program": "our DFT code", "energy_above_hull_meV_per_atom": 14, "magnetic_order": "none"}, "notes_on_the_results": {"notes": ["The remaining notes are on the crystal's structure and ground state.", "Spin–orbit coupling takes the ground state's density of states at the Fermi level from 0.32 to 0.13 per eV per atom."]}, "run_times": {"this_property": ["Our DFT code, r²SCAN+rVV10 single point with Bader charges (15 atoms, 160 k-points): 62 s on 16 vCPUs (Intel Xeon)."]}}